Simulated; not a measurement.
{"property": "nucleation of a metal on a surface: a small cluster, flat against heaped", "metal": "Sb", "atoms": 6, "substrate": "hydroxylated α-Al₂O₃(0001), with 15.3 bridging OH per nm²", "series": ["Sb clusters on hydroxylated α-Al₂O₃(0001), with 15.3 bridging OH per nm², by the number of atoms", "Clusters of 6 atoms on hydroxylated α-Al₂O₃(0001), with 15.3 bridging OH per nm², by the metal", "Clusters of 6 Sb atoms, by the substrate"], "slab": "The slab was cut from the bulk crystal, with 4 Al–O₃–Al layers, of which the lowest is held. Each outer Al was replaced by three H. Its back is bare and relaxed. Its cell has 154 atoms.", "method": "Plane-wave PAW DFT, with a dipole correction, a 2×2 k-mesh and 0.03 eV of Gaussian smearing, from which the energies are extrapolated to none. r²SCAN+rVV10 (cutoff 570 eV) chose the structures. PBEsol (510 eV) and rev-vdW-DF2 (510 eV) relaxed those again wherever they give a value, with no wider search. All are on r²SCAN+rVV10's lattice. HSE06+D3(BJ) (510 eV) gives single points on r²SCAN+rVV10's structures. In the DFT code each final energy had a search for lower electronic states with collinear spins, which doesn't try every magnetic order. There is no spin–orbit, zero-point or thermal term, and no vibrations were calculated. The free atom is in each method's lowest state, which needn't be the real atom's.", "search": "The learned potentials PET-MAD-S v1.6.0 and PET-OMat-S v1.0.0 (with D3) and a third one relaxed 510 random, grown and altered starts, and any that split or came within 4.3 Å of its periodic image was dropped. r²SCAN+rVV10 at 450 eV on a 1×1 k-mesh shifted off Γ began to relax 22 of their low structures, and went on with 8, of which 4 had the full settings. A potential also chose some of the relaxations' steps, but every structure here ends on DFT's own forces (at most 0.06 eV/Å, or 0.08 in the other relaxed methods).", "definitions": "A cluster is heaped if an atom sits on top of others, or stands over 1.2 Å above one and clearly further from the slab, so an upright one counts. Any other is called flat, and can be tilted, puckered or even three-dimensional. Either may be a saddle. One under which a bond of the slab has parted counts apart, as reacted. Reactions, alloying and defects weren't searched for. But for their difference, the energies are of the lower of flat and heaped, and a positive binding is a gain.", "known_errors": "This method missed our own marks against measurements. In r²SCAN+rVV10, dimers' binding on metals had a median error of 47% (0.09 eV; always guessing the measured median gives 34%), too strong in 6 of 14, with the right sign in 10 of 11 changes over 0.1 eV. Lone atoms' binding, nearly all on metals, had a median error of 26% (0.53 eV; always guessing the measured median gives 15%), too strong in 21 of 26, with the right sign in 48 of 62 changes over 0.1 eV. Whether the flat cluster of six is the lower gave the observed wetting in 50 of 59 pairs, and wrongly said 'wets' in 9 and 'does not wet' in 0, while guessing that metals alone are wetted gets 50. No nitride, silica or passivated face was among these. A search of twice the effort from another seed, on 25 random pairs of this sort, ended over 0.1 eV lower for 8 of 129 structures and as much higher for 1 (by at most 1.2 eV, or 11% of that one's binding against free atoms). It found 6 forms that the first hadn't, and missed 3. With a denser mesh (and a metal one layer thicker) or a wider sheet, the binding per atom of 12 clusters of four against free atoms moved by at most 0.09 eV (2%). Heaped less flat moved by at most 0.11 eV (10% of its mean size), but for one case whose new search missed the lowest heap, by 2.0 eV.", "note": "Its flat form's atoms differ in height by 1.2 Å, so that form isn't a level layer.", "energies_eV": {"heaped less flat, for the whole cluster (positive if flat is lower)": {"r²SCAN+rVV10": -1.76, "PBEsol": -1.73, "rev-vdW-DF2": -1.53, "HSE06+D3(BJ)": -1.79}, "binding per atom, against lone adatoms": {"r²SCAN+rVV10": 1.91, "PBEsol": 2.04, "rev-vdW-DF2": 1.9, "HSE06+D3(BJ)": 1.89}, "binding of the last atom, against a lone adatom": {"r²SCAN+rVV10": 2.36, "PBEsol": 2.61, "rev-vdW-DF2": 2.4}, "binding per atom, against free atoms": {"r²SCAN+rVV10": 2.36, "PBEsol": 2.64, "rev-vdW-DF2": 2.51, "HSE06+D3(BJ)": 2.49}, "binding against two clusters, of 4 and 2 atoms": {"r²SCAN+rVV10": 1.04, "PBEsol": 1.13, "rev-vdW-DF2": 0.92, "HSE06+D3(BJ)": 1.22}, "binding against two clusters, of 3 and 3 atoms": {"r²SCAN+rVV10": 1.84, "PBEsol": 2.1, "rev-vdW-DF2": 1.89}}, "agreement_on_the_sign": {"heaped less flat, for the whole cluster (positive if flat is lower)": "all 4 methods agree", "binding per atom, against lone adatoms": "all 4 methods agree"}, "structures_in_r²SCAN+rVV10": {"surface_cell_ang": [[12.58, 0.0], [-6.29, 10.89]], "flat": {"shape": "three-dimensional", "raised_atoms": 0, "distances_between_neighbours_ang": [2.65, 2.65, 2.69, 2.94, 2.95, 2.98, 2.98], "each_atom's_nearest_in_the_slab_ang": ["H 2.79, H 3.20", "H 3.15, H 3.33", "H 3.10", "O 2.85, H 3.10, H 3.10, H 3.16, H 3.21, H 3.27", "O 2.81, H 2.88, H 2.92", "H 3.12, H 3.54"], "heights_over_the_clean_slab's_highest_atom_but_H_ang": [3.1, 3.76, 3.92, 2.82, 2.78, 3.94], "largest_move_of_a_slab_atom_but_H_ang": 0.04, "bader_charge_e": 0.06, "atoms'_Hirshfeld_moments_muB": [0.0, 0.0, 0.0, 0.0, 0.0, 0.0], "moment_of_the_cell_muB": 0.0, "highest_filled_and_lowest_empty_level_on_the_mesh_from_the_vacuum_eV": [-5.09, -3.76], "binding_within_the_cluster_lifted_off_and_frozen_eV": 11.19, "binding_of_that_frozen_cluster_to_the_slab_eV": 1.24, "distance_to_its_periodic_image_ang": 6.5, "atoms_from_its_middle_ang": ["Sb -1.36 -0.15 -0.29", "Sb 1.23 0.14 0.38", "Sb -0.84 -2.96 0.54", "Sb 1.55 -2.63 -0.57", "Sb 0.91 2.90 -0.61", "Sb -1.47 2.70 0.56"], "nearest_slab_atoms_ang": ["H 0.23 -0.40 -2.57", "O 0.66 2.51 -3.38", "O 1.55 -2.17 -3.38", "H 1.41 3.14 -3.43", "H -0.78 4.31 -2.52", "H -0.85 -2.47 -2.52", "H 2.30 -1.55 -3.38", "H -1.79 2.35 -2.52", "H 3.64 -3.96 -2.53", "H -2.21 0.00 -3.38", "H 1.20 -5.12 -2.57", "H 1.85 5.37 -2.53", "H 2.74 0.73 -2.54", "O -0.09 -0.15 -3.44"]}, "heaped": {"shape": "three-dimensional", "raised_atoms": 2, "distances_between_neighbours_ang": [2.86, 2.86, 2.87, 2.87, 2.87, 2.87, 2.89, 2.89, 2.9], "each_atom's_nearest_in_the_slab_ang": ["H 4.96", "H 2.89, H 3.27", "H 5.04", "H 2.89", "H 2.82, H 3.07", "H 2.89"], "heights_over_the_clean_slab's_highest_atom_but_H_ang": [5.76, 3.26, 5.78, 3.31, 3.35, 3.25], "largest_move_of_a_slab_atom_but_H_ang": 0.03, "bader_charge_e": 0.08, "atoms'_Hirshfeld_moments_muB": [0.0, 0.0, 0.0, 0.0, 0.0, 0.0], "moment_of_the_cell_muB": 0.0, "highest_filled_and_lowest_empty_level_on_the_mesh_from_the_vacuum_eV": [-5.29, -3.48], "binding_within_the_cluster_lifted_off_and_frozen_eV": 13.29, "binding_of_that_frozen_cluster_to_the_slab_eV": 0.9, "distance_to_its_periodic_image_ang": 8.7, "atoms_from_its_middle_ang": ["Sb 1.26 0.73 1.64", "Sb -1.96 0.53 -0.86", "Sb -1.28 -0.64 1.66", "Sb 1.96 -0.57 -0.81", "Sb -0.57 -1.98 -0.77", "Sb 0.58 1.94 -0.87"], "nearest_slab_atoms_ang": ["H -1.86 -2.15 -3.27", "H 1.77 0.89 -3.29", "H -0.68 -0.28 -3.32", "H -2.78 2.57 -3.27", "H 3.82 -1.81 -3.31"]}}, "states_in_HSE06+D3(BJ)": {"flat": {"moment_of_the_cell_muB": 0.0, "highest_filled_and_lowest_empty_level_on_the_mesh_from_the_vacuum_eV": [-5.24, -3.53]}, "heaped": {"moment_of_the_cell_muB": 0.0, "highest_filled_and_lowest_empty_level_on_the_mesh_from_the_vacuum_eV": [-5.5, -3.25]}, "clean slab": {"band_edges_from_the_vacuum_on_a_3x3_mesh_through_Gamma_eV": [-6.32, -0.63]}, "D3's_part_of_heaped_less_flat_which_can_jump_with_coordination_eV": 0.37}, "lone_adatom": {"binding_against_the_free_atom_eV": {"r²SCAN+rVV10": 0.45, "PBEsol": 0.59, "rev-vdW-DF2": 0.61, "HSE06+D3(BJ)": 0.61}, "in_r²SCAN+rVV10": {"each_atom's_nearest_in_the_slab_ang": ["O 2.19"], "heights_over_the_clean_slab's_highest_atom_but_H_ang": [2.21], "largest_move_of_a_slab_atom_but_H_ang": 0.11, "bader_charge_e": 0.0, "atoms'_Hirshfeld_moments_muB": [0.9], "moment_of_the_cell_muB": 1.0, "highest_filled_and_lowest_empty_level_on_the_mesh_from_the_vacuum_eV": [-3.94, -3.02]}}, "free_atom's_unpaired_electrons": {"r²SCAN+rVV10": 3.0, "PBEsol": 3.0, "rev-vdW-DF2": 3.0, "HSE06+D3(BJ)": 3.0}, "clean_slab_in_r²SCAN+rVV10": {"band_edges_from_the_vacuum_on_a_3x3_mesh_through_Gamma_eV": [-5.57, -0.57]}, "other_runs": "Those of the lone adatom, the clean slab and the other references are in this pair's record of two atoms, and each smaller cluster's in its own.", "run_times": ["relaxations with a learned potential, and not DFT, 5 runs (160 atoms): 1 to 34 s each on one shared H100.", "search for a cluster's structures on the learned potential PET-MAD-S v1.6.0 (160 atoms): 816 s on 8 vCPUs (Intel Xeon).", "search for a cluster's structures on the learned potential PET-OMat-S v1.0.0 (160 atoms): 1,865 s on 8 vCPUs (AMD EPYC).", "r²SCAN+rVV10 points of a first look at a cluster, in the DFT code, 8 runs (160 atoms): 131 to 612 s each on 8 vCPUs (AMD EPYC 9755, Intel Xeon).", "r²SCAN+rVV10 points of a first look at a cluster (first steps chosen on PET-MAD-S v1.6.0, corrected to them), in the DFT code, 7 runs (160 atoms): 129 to 464 s each on 8 vCPUs (AMD EPYC, AMD EPYC 9755, Intel Xeon).", "r²SCAN+rVV10 points of a first look at a cluster (first steps chosen on PET-OMat-S v1.0.0, corrected to them), in the DFT code, 7 runs (160 atoms): 146 to 346 s each on 8 vCPUs (AMD EPYC 9755, Intel Xeon).", "r²SCAN+rVV10 points that relax a cluster (first steps chosen on PET-MAD-S v1.6.0, corrected to them), in the DFT code, 2 runs (160 atoms): 45 to 358 s each on 8 vCPUs (AMD EPYC, Intel Xeon).", "r²SCAN+rVV10 points that relax a cluster, in the DFT code, 6 runs (160 atoms): 42 to 910 s each on 8 vCPUs (AMD EPYC, Intel Xeon).", "r²SCAN+rVV10 points that relax a cluster, with the search for lower states, in the DFT code, 4 runs (160 atoms): 385 to 1,373 s each on 16 vCPUs (AMD EPYC, Intel Xeon).", "PBEsol points that relax a cluster, with the search for lower states, in the DFT code, 2 runs (160 atoms): 160 to 409 s each on 16 vCPUs (AMD EPYC, Intel Xeon).", "rev-vdW-DF2 points that relax a cluster, with the search for lower states, in the DFT code, 2 runs (160 atoms): 152 to 345 s each on 16 vCPUs (AMD EPYC, Intel Xeon).", "HSE06+D3(BJ) single point of a cluster on its slab, with the search for lower states, in the DFT code, 2 runs (160 atoms): 881 to 4,115 s each on 32 vCPUs (AMD EPYC, Intel Xeon).", "r²SCAN+rVV10 single points of a cluster lifted off its slab, with the search for lower states, in the DFT code, 2 runs (6 atoms): 102 to 181 s each on 8 vCPUs (AMD EPYC, Intel Xeon)."]}